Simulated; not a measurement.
{"formula": "La2Ga2Ge", "space_group": "Cmcm", "property": "plasma frequency and Fermi velocity", "method": {"name": "r²SCAN", "program": "The DFT code and BoltzTraP2 26.3.1", "known_error": "In our tests on 28 metals, its plasma frequencies missed the measured ones by 13% in the median and were mostly too high, most of all in the magnets Fe and FeSn, at 1.7 and 2.6 times the measured."}, "notes": ["BoltzTraP2 interpolated the bands from 567 irreducible k-points. The sums over the Fermi surface are at 300 K, without spin–orbit coupling. The plasma frequency is Drude's, unscreened. All electrons are taken to have one mean free path λ, which isn't calculated. Correlations that make electrons heavier are left out.", "These are the figures of the magnetic order that is given, and can change much with that order.", "The remaining notes are on the crystal's structure and ground state.", "r²SCAN can give a metal moments that are too large, or that the real one lacks, and can choose the wrong order."], "caution": "The crystal's structure or ground state is in some doubt; see the notes after the results.", "structure": {"cell": {"a": 4.233, "b": 26.473, "c": 4.47}, "sites": [["La", "4c", 0, 0.0719, 0.25], ["La", "4c", 0, 0.7034, 0.25], ["Ga", "4c", 0, 0.3841, 0.25], ["Ga", "4c", 0, 0.4777, 0.25], ["Ge", "4c", 0, 0.8282, 0.25]], "relaxed_in": "r²SCAN", "starting_structure": "a guess, made by putting other elements into another crystal's structure, and relaxing or resizing it with learned potentials"}, "values": {"plasma_frequency_eV": 2.5, "rms_fermi_velocity_1e5_m_per_s": 3.95, "resistivity_times_mean_free_path_1e-16_ohm_m2": 33.1, "lowest_plasma_frequency_eV": 0.95, "highest_plasma_frequency_eV": 3.36, "resistivity_times_mean_free_path_along_best_axis_1e-16_ohm_m2": 17.7, "resistivity_times_mean_free_path_along_worst_axis_1e-16_ohm_m2": 225}, "ground_state": {"method": "r²SCAN", "program": "dft", "energy_above_hull_meV_per_atom": 10, "magnetic_order": "antiferromagnetic", "kind_of_order_is_decided_in_this_method": false}, "notes_on_the_results": {"notes": ["The plasma frequency is 3.36 eV along a, 2.56 along c and 0.95 along b, with a root mean square of 2.50. On their own k-mesh, these sums have 0.38 states per eV and atom at the Fermi level.", "The resistivity times λ is 17.7 × 10⁻¹⁶ Ω m² along a, 33.5 along c and 225 along b, with a harmonic mean of 33.1.", "The remaining notes are on the crystal's structure and ground state.", "The magnetic order is undecided, since the lowest states are too close to rank with confidence."]}, "run_times": {"this_property": ["r²SCAN single point with band energies, 7 runs (20 atoms, 240 k-points, spin-polarised): from 68 s (bands at 49 k-points) to 5.0 min (bands at 567 k-points) on 16 vCPUs (AMD EPYC), summing to 22 min.", "BoltzTraP2, band interpolation and Boltzmann transport, 4 runs (20 atoms, 22 bands): from 3 s (49 irreducible k-points) to 5 s (567 irreducible k-points) on 4 vCPUs (AMD EPYC), summing to 15 s.", "Together these used 6.0 vCPU-hours."]}}